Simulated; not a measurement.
{"series": "Adsorption of trimethylsilyl compounds, Me3SiX, on W(110), with half a layer of O in threefold hollows (2×1)", "what_changes": "the group X", "about": "These values are gathered from the members' own records, and the series may have further members that aren't given here. A pair of members is compared in the methods that have both. The methods disagree on it if two put it in opposite orders, each by more than any stated margin, and it's otherwise too close to tell if one is within that margin. Signs are counted likewise. A percentage is null where the mean size is within the margin. Agreement between methods doesn't show that they're right.", "quantities": [{"quantity": "adsorption energy, in eV", "methods_and_checks": ["Plane-wave PAW DFT, with one adsorbate in a periodic slab's cell. A learned potential proposed the poses, r²SCAN+rVV10 relaxed the best, and the other functionals took its lowest structure, which they relaxed again on metals and left as it was elsewhere, so another form may be lower in them. Each value is for the lowest structure found in which the adsorbate stays whole, counted from the clean slab and the free adsorbate, and is negative for binding. A member that reacted in every start, or in effect in its lowest structure, is missing. Reactions weren't searched for and no barrier was calculated, so a member with no remark on a lower product may be only metastable too. Members can also differ in their cell, as each one's coverage shows, and unlike surfaces in their slab's thickness and in how fully they're ended."], "members": [{"member": "SiHMe3", "note": "0.9 per nm²; H bonded to the surface's W at 1.95 Å; its class is unchecked against measurements", "r²SCAN+rVV10": -0.91, "rev-vdW-DF2": -0.79, "vdW-DF2": -0.62}, {"member": "SiMe4", "note": "0.9 per nm²; no bond to the surface; its class is unchecked against measurements", "r²SCAN+rVV10": -0.5, "rev-vdW-DF2": -0.42, "vdW-DF2": -0.4}, {"member": "SiMe3Cl", "note": "0.9 per nm²; Cl bonded to the surface's W at 2.90 Å; the search also met a lower product of a reaction, at -1.80 eV in r²SCAN+rVV10; its class is unchecked against measurements", "r²SCAN+rVV10": -0.65, "rev-vdW-DF2": -0.55, "vdW-DF2": -0.49}, {"member": "SiMe3(OMe)", "note": "0.9 per nm²; O bonded to the surface's W at 2.48 Å; the search also met a lower product of a reaction, at -1.56 eV in r²SCAN+rVV10; its class is unchecked against measurements", "r²SCAN+rVV10": -0.85, "rev-vdW-DF2": -0.67, "vdW-DF2": -0.59}, {"member": "SiMe3(NMe2)", "note": "0.9 per nm²; no bond to the surface; its class is unchecked against measurements", "r²SCAN+rVV10": -0.85, "rev-vdW-DF2": -0.72, "vdW-DF2": -0.69}, {"member": "SiMe3(NEt2)", "note": "0.9 per nm²; H partly bonded to the surface's W at 2.29 Å; its class is unchecked against measurements", "r²SCAN+rVV10": -0.95, "rev-vdW-DF2": -0.82, "vdW-DF2": -0.7}, {"member": "SiMe3(NC4H8)", "note": "0.9 per nm²; H bonded to the surface's W at 2.15 Å; its class is unchecked against measurements", "r²SCAN+rVV10": -1.05, "rev-vdW-DF2": -0.92, "vdW-DF2": -0.77}, {"member": "SiMe3(NHSiMe3)", "note": "0.9 per nm²; H partly bonded to the surface's W at 2.59 Å; its class is unchecked against measurements", "r²SCAN+rVV10": -0.86, "rev-vdW-DF2": -0.71, "vdW-DF2": -0.69}], "agreement": {"margin": 0.05, "all methods": {"on_each_member's_sign": {"agree": 8, "disagree": 0}, "on_each_pair's_order": {"agree": 19, "disagree": 2, "too_close_to_tell": 7}}, "rev-vdW-DF2 against r²SCAN+rVV10": {"on_each_member's_sign": {"agree": 8, "disagree": 0}, "on_each_pair's_order": {"agree": 23, "disagree": 0, "too_close_to_tell": 5}, "mean_difference": 0.128, "mean_absolute_difference_as_percent_of_the_mean_size": 15.4, "mean_absolute_difference_in_changes_between_members_as_percent_of_their_mean_size": 17.7}, "vdW-DF2 against r²SCAN+rVV10": {"on_each_member's_sign": {"agree": 8, "disagree": 0}, "on_each_pair's_order": {"agree": 19, "disagree": 1, "too_close_to_tell": 8}, "mean_difference": 0.209, "mean_absolute_difference_as_percent_of_the_mean_size": 25.2, "mean_absolute_difference_in_changes_between_members_as_percent_of_their_mean_size": 41.7}}}]}